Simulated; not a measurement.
{"material": "Ruddlesden–Popper Ba₃Zr₂O₇, stress-free", "wanted": "its energy against competing phases", "series": ["Ruddlesden–Popper A₃Zr₂O₇, stress-free: A changes", "Ruddlesden–Popper Ba₃M₂O₇, stress-free: M changes", "Ruddlesden–Popper Baₙ₊₁ZrₙO₃ₙ₊₁, stress-free: n changes"], "method": "Plane-wave PAW DFT in VASP 6.6.1 (a patched build, r10), at 0 K and without spin, in a neutral periodic cell, Ba₆Zr₄O₁₄. It has a cutoff of 600 eV, mostly the GW potentials, a correction for Pulay stress, and 16 k-points, moved a quarter of a step off Γ. The learned potential PET-MAD searched for distortions from 34 shaken starts, and PBEsol relaxed its lowest minimum. Each functional relaxed the atoms and the lattice itself, and went on downhill wherever a vibration at Γ was unstable, alone or with a strain, whose stiffness was taken from the learned potential. So only distortions with this cell's period were tried. Each other phase has its own search and relaxations, in a cell and on a k-mesh of its own. HSE06's energies are for the r²SCAN+rVV10 structures, as PBEsol's on a fine k-mesh plus the hybrid's change from it on a coarse one.", "definitions": "A formula unit is that of the undoped host, Ba₃Zr₂O₇, with its share of any added or missing atoms. Energies have no zero-point or thermal part, and no surfaces. A cell's framework is the bonds of the cations on Zr's sites, up to 1.3 times each one's mean length. The cell counts as its phase while it keeps most of the ideal framework's bonds, gains few others, and keeps roughly its shape, so it may be tilted, distorted, or rebuilt around a dopant. Coordinations are Hoppe's effective ones. Other compounds of these elements, which weren't tried, may lie lower.", "known_errors": ["These energies have no check against measurements for such oxides.", "In four cases, finer k-meshes moved these energies by up to 1.5 meV per formula unit (6% of that difference), and HSE06's by up to 4 meV (1% of that one).", "The learned potential slightly favours polar forms. Of the first 135 cells that were searched again from another seed, two ended lower, by 1 and 4 meV per formula unit. "], "a_formula_unit_could_split_into": {"perovskite BaZrO₃": 2.0, "rock-salt BaO": 1.0}, "its energy over the compounds into which it could split, in meV per formula unit": {"r²SCAN+rVV10": -173.9, "PBEsol": -202.8, "LDA": -188.8, "HSE06": -207.7, "methods_agree_on_the_sign": "yes"}, "each_phase_in_r²SCAN+rVV10": {"Ruddlesden–Popper": {"space_group": "I4/mmm", "a_b_c_A": [4.191, 4.191, 21.789], "volume_per_formula_unit_A3": 191.4, "mean_bond_A_and_coordination": {"Ba": [2.897, 9.7], "Zr": [2.099, 6.0]}, "framework's_bonds": {"ideal": 24, "lost": 0, "new": 0}, "largest_shift_from_an_ideal_site_A": 0.06, "HSE06_gap_eV": 4.72}, "perovskite BaZrO₃": {"space_group": "I4/mcm", "a_b_c_A": [4.192, 4.197, 4.192], "volume_per_formula_unit_A3": 73.77, "mean_bond_A_and_coordination": {"Ba": [2.96, 11.9], "Zr": [2.098, 6.0]}, "framework's_bonds": {"ideal": 24, "lost": 0, "new": 0}, "largest_shift_from_an_ideal_site_A": 0.1, "HSE06_gap_eV": 4.75}, "rock-salt BaO": {"space_group": "Fm-3m", "a_b_c_A": [5.521, 5.521, 5.521], "volume_per_formula_unit_A3": 42.08, "mean_bond_A_and_coordination": {"Ba": [2.761, 6.0]}, "framework's_bonds": {"ideal": 48, "lost": 0, "new": 0}, "largest_shift_from_an_ideal_site_A": 0.0, "HSE06_gap_eV": 3.31}}, "run_times": ["a search with the learned potential PET-MAD, 3 runs (16 to 24 atoms): 40 to 70 s each on 16 vCPUs (AMD EPYC, Intel Xeon).", "PBEsol relaxation in VASP, 9 runs (16 to 24 atoms): 161 to 1,376 s each on 16 vCPUs (AMD EPYC, Intel Xeon).", "PBEsol forces on displaced atoms in VASP, 7 runs (16 to 24 atoms): 486 to 1,322 s each on 16 vCPUs (AMD EPYC, Intel Xeon).", "r²SCAN+rVV10 relaxation in VASP, 5 runs (16 to 24 atoms): 866 to 1,946 s each on 16 vCPUs (AMD EPYC, Intel Xeon).", "PBEsol permittivity and Born charges by perturbation theory in VASP, 4 runs (16 to 24 atoms): 784 to 1,355 s each on 16 vCPUs (AMD EPYC).", "r²SCAN+rVV10 forces on displaced atoms in VASP, 9 runs (16 to 24 atoms): 359 to 1,448 s each on 16 vCPUs (AMD EPYC, Intel Xeon).", "r²SCAN+rVV10 relaxation under constant forces in VASP (24 atoms): 1,542 s on 16 vCPUs (AMD EPYC).", "r²SCAN+rVV10 levels on a fine mesh in VASP (24 atoms): 333 s on 16 vCPUs (AMD EPYC).", "PBEsol relaxation under constant forces in VASP (24 atoms): 364 s on 16 vCPUs (AMD EPYC).", "PBEsol levels on a fine mesh in VASP, 4 runs (16 to 24 atoms): 147 to 201 s each on 16 vCPUs (AMD EPYC, Intel Xeon).", "LDA relaxation in VASP, 3 runs (16 to 24 atoms): 287 to 540 s each on 16 vCPUs (AMD EPYC).", "LDA forces on displaced atoms in VASP, 5 runs (16 to 24 atoms): 221 to 643 s each on 16 vCPUs (AMD EPYC).", "LDA permittivity and Born charges by perturbation theory in VASP (24 atoms): 1,306 s on 16 vCPUs (AMD EPYC).", "LDA relaxation under constant forces in VASP (24 atoms): 328 s on 16 vCPUs (AMD EPYC).", "LDA levels on a fine mesh in VASP (24 atoms): 184 s on 16 vCPUs (AMD EPYC).", "HSE06 single point in VASP, 3 runs (16 to 24 atoms): 317 to 859 s each on 32 vCPUs (AMD EPYC).", "dielectric-dependent hybrid single point in VASP (24 atoms): 543 s on 32 vCPUs (AMD EPYC)."]}